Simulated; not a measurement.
{"material": "Pnma CaTiO₃(100) on R3c BiAlO₃(11-20)", "family": "junctions of semiconductors and insulators", "design": {"substrate": "BiAlO3", "film": "CaTiO3", "fit": 1}, "method": "One abrupt interface between two stoichiometric slabs in vacuum, at 0 K, with the film strained to the substrate. Indices are on the axes of each space group's standard setting. Each crystal was relaxed beforehand in r²SCAN+rVV10 in VASP. The learned potential PET-MAD ranked its faces and endings, and with D3 chose the arrangement, and but for magnetic metals and some other magnets set the film's thinning and inner displacements and each slab's far face, which DFT holds as they are. r²SCAN+rVV10 in our DFT code (PAW, 480 eV, dipole correction) relaxed up to 6 Å on each side of the interface, and the same atoms of each slab alone, for up to three pairs of endings. The values are those of the pair with the highest work of separation less the cost of its two cuts, which is the potential's less what the bare slabs gain in DFT. Band edges are those of the unstrained bulk crystals in HSE06, plus any spin–orbit shift, lined up by the atoms' potentials in each slab's middle, and followed to the interface along any field there. The spin–orbit shifts of BiAlO₃ are HSE06's own, on that build. They're how far the whole zone's edges move, against the mean potential, when the coupling is turned on.", "check_against_measurements": {"summary": "The valence offsets were compared with published measurements on 103 pairs, whatever face was measured, and the conduction offsets on 40, many of them derived from measured gaps. They were 0.91 and 0.93 eV off (root mean square). Half of the valence offsets were within 0.38 eV, but 19 missed by over 1 eV, and the worst by 3.9 eV. Sorted afterwards, those with a face that is said to be made neutral by a partly filled plane, or with a warning of a field, did no better than predicting no change, and those with a gap of over 6 eV were about 1.2 eV off. The work and the dipole are unchecked. About a fifth of the library was added after this comparison: most of its magnets, ordered alloys and semimetals, every crystal of over 24 atoms, and those with Pr, Nd or a noble gas.", "properties": {"valence offset": {"bar": "missed, with a mean error in a change of 0.92 eV, against a bar of 0.35 and 1.76 for predicting no change", "least_change_taken_as_resolved": "0.95 eV"}, "conduction offset": {"bar": "missed, with a mean error in a change of 0.70 eV, against a bar of 0.35 and 1.42 for predicting no change", "least_change_taken_as_resolved": "0.95 eV"}}}, "known_limit": "Our DFT code often warns that a k-mesh, which is shifted off Γ, lacks the crystal's symmetry. For 107 bulk crystals with that warning, the HSE06 gaps were within 0.1 eV of VASP's. Its effect on the slabs is untested.", "warnings": ["Nothing tests how far the two crystals would react in time, or whether this interface could be grown. Other faces, endings or oxygen contents can give very different values."], "caution": "Some of these results are doubtful; see the notes after them.", "substrate": {"formula": "BiAlO3", "space_group": "R3c", "lattice_lengths_A": [5.351, 5.351, 13.242], "face": "(11-20)", "cells_in_the_ending": 1, "outer_planes_before_relaxing": "O₂, Bi₂Al₂O at 1.4 Å, O at 1.6 Å, O₄ at 2.7 Å (the cut goes through a plane of O₄, and leaves it partly filled, with O₂)", "on_the_relaxed_bare_face": "each element's outermost atom lies at a depth of 0.0 Å for O, 0.9 Å for Bi and 1.4 Å for Al", "hse06_gap_eV": 3.56, "r2scan_rvv10_gap_without_spin_orbit_coupling_eV": 3.33, "spin_orbit_coupling_included": true, "bare_ionisation_energy_eV": null, "bare_electron_affinity_eV": null}, "film": {"formula": "CaTiO3", "space_group": "Pnma", "lattice_lengths_A": [5.444, 7.62, 5.363], "face": "(100)", "cells_in_the_ending": 1, "outer_planes_before_relaxing": "O₂, CaTi₂O at 1.1 Å, CaO at 1.3 Å, O₂ at 2.3 Å", "on_the_relaxed_bare_face": "each element's outermost atom lies at a depth of 0.0 Å for O, 0.8 Å for Ca and 0.9 Å for Ti", "note": "The lattice lengths are the unstrained crystal's, and the bare levels the strained film's.", "hse06_gap_eV": 3.93, "r2scan_rvv10_gap_without_spin_orbit_coupling_eV": 2.82, "spin_orbit_coupling_included": false, "bare_ionisation_energy_eV": 7.63, "bare_electron_affinity_eV": 3.7}, "fit": "1 cell of CaTiO₃(100) on 1 of BiAlO₃(11-20), with [001] along [1-10-1], in 40.9 Å² and 140 atoms; the film is strained by +0.7% and −0.6% in the plane and +0.0% along its normal", "values": {"valence_offset_eV": -0.54, "conduction_offset_eV": -0.17, "work_of_separation_J_per_m2": null, "shortest_distance_across_A": 1.86, "interface_dipole_eV": null, "alignment": "staggered (type II), with the lower conduction edge in CaTiO₃ and the higher valence edge in BiAlO₃"}, "standard_errors": {"work_of_separation_J_per_m2": null, "valence_offset_eV": 0.02, "conduction_offset_eV": 0.02, "interface_dipole_eV": null, "shortest_distance_across_A": 0.02}, "definitions": {"valence_offset_eV": "The film's valence edge less the substrate's.", "conduction_offset_eV": "The film's conduction edge less the substrate's.", "work_of_separation_J_per_m2": "The energy to part the interface into two relaxed slabs, with the film still strained.", "shortest_distance_across_A": "The shortest distance between an atom of the substrate and one of the film.", "interface_dipole_eV": "How far joining raises the film's levels against the substrate's, from where a common vacuum level puts them.", "standard_errors": "Rough allowances for tied endings, a field in a slab, charge in r²SCAN's bands or a semimetal's gap on the k-mesh. They aren't statistical, and leave out the method's own error."}, "search": ["BiAlO₃ ends, before relaxing and in one cell of its face, in O₂, Bi₂Al₂O at 1.4 Å, O at 1.6 Å, O₄ at 2.7 Å (the cut goes through a plane of O₄, and leaves it partly filled, with O₂)", "CaTiO₃ ends, before relaxing and in one cell of its face, in O₂, CaTi₂O at 1.1 Å, CaO at 1.3 Å, O₂ at 2.3 Å"], "other_endings": null, "bonding": "shortest distance across 1.86 Å (O–Al, the film's atom first); contacts within 1.17 times their covalent radii and 0.7 Å of both atoms' shortest: O–Al 4.9 per nm² at 1.86 Å, Ti–O 4.9 per nm² at 1.98–2.01 Å, Ca–O 9.8 per nm² at 2.41–2.78 Å", "structure": {"cell_A": [[5.388, 0.0, 0.0], [0.073, 7.593, 0.0], [0.0, 0.0, 50.4]], "symbols": "O O O Bi Bi Al Al O O O O O O Bi Bi Al Al O O O O O O Bi Bi Al Al O O O O O O Bi Bi Al Al O O O O O O Bi Bi Al Al O O O O O O Bi Bi Al Al O O O O O O Bi Bi Al Al O O O O O Ca O Ti Ti O Ca O O O O Ca O Ti Ti O Ca O O O O Ca O Ti Ti O Ca O O O O Ca O Ti Ti O Ca O O O O Ca O Ti Ti O Ca O O O O Ca O Ti Ti O Ca O O O O Ca O Ti Ti O Ca O O", "substrate_atoms": 70, "positions_from_the_learned_potential_A": [[4.18, 2.32, 6.57], [4.41, 5.78, 6.73], [3.05, 0.22, 7.63], [5.23, 0.1, 7.64], [5.24, 3.9, 7.47], [3.13, 5.96, 8.07], [3.12, 2.04, 8.03], [3.18, 4.07, 8.18], [4.57, 1.87, 9.11], [1.67, 6.19, 9.09], [4.43, 6.3, 9.3], [1.84, 2.04, 9.29], [0.49, 4.06, 10.3], [2.72, 3.9, 10.6], [2.72, 0.14, 10.6], [0.31, 2.13, 10.51], [0.37, 5.93, 10.51], [0.5, 0.27, 10.84], [1.93, 5.84, 11.72], [4.39, 2.37, 11.83], [1.7, 2.36, 11.92], [4.62, 5.86, 12.03], [3.15, 0.26, 13.0], [0.06, 0.04, 13.21], [0.1, 3.84, 13.21], [3.06, 5.91, 13.21], [3.02, 2.12, 13.21], [3.19, 4.06, 13.43], [4.58, 2.07, 14.4], [1.71, 6.17, 14.49], [4.41, 6.17, 14.62], [1.89, 2.07, 14.7], [0.5, 4.06, 15.68], [2.79, 3.84, 15.89], [2.76, 0.04, 15.89], [0.33, 2.12, 15.89], [0.37, 5.91, 15.89], [0.46, 0.26, 16.1], [1.92, 5.86, 17.08], [4.37, 2.37, 17.16], [1.68, 2.37, 17.29], [4.62, 5.86, 17.38], [3.15, 0.26, 18.35], [0.06, 0.04, 18.57], [0.1, 3.84, 18.57], [3.06, 5.91, 18.57], [3.02, 2.12, 18.57], [3.19, 4.06, 18.78], [4.59, 2.08, 19.76], [1.73, 6.15, 19.87], [4.42, 6.16, 19.96], [1.9, 2.07, 20.06], [0.51, 4.06, 21.04], [2.8, 3.84, 21.23], [2.76, 0.03, 21.26], [0.35, 2.12, 21.23], [0.37, 5.91, 21.23], [0.47, 0.27, 21.44], [1.91, 5.85, 22.47], [4.42, 2.35, 22.53], [1.7, 2.39, 22.65], [4.6, 5.87, 22.69], [3.1, 0.27, 23.73], [0.03, 0.11, 23.84], [0.1, 3.88, 23.89], [3.07, 5.89, 23.94], [3.01, 2.16, 23.95], [3.3, 4.05, 24.16], [4.57, 1.93, 25.08], [4.47, 6.27, 25.22], [4.02, 6.03, 43.83], [3.99, 2.07, 43.83], [2.99, 4.05, 43.08], [0.66, 0.24, 43.2], [0.08, 2.07, 42.9], [0.12, 6.01, 42.9], [0.33, 4.04, 43.0], [2.89, 0.25, 42.76], [2.01, 5.74, 41.8], [1.98, 2.36, 41.8], [4.72, 6.19, 41.27], [4.68, 1.89, 41.27], [0.38, 4.04, 40.42], [2.62, 0.25, 40.28], [2.95, 2.14, 40.22], [2.99, 5.93, 40.22], [3.44, 4.04, 40.13], [0.24, 0.23, 39.91], [1.49, 5.63, 39.06], [1.47, 2.46, 39.05], [4.2, 6.24, 38.61], [4.16, 1.84, 38.61], [3.01, 4.04, 37.69], [0.73, 0.24, 37.57], [0.34, 2.14, 37.47], [0.37, 5.94, 37.47], [5.34, 4.04, 37.37], [3.05, 0.25, 37.25], [1.93, 5.64, 36.33], [1.9, 2.44, 36.33], [4.63, 6.23, 35.89], [4.59, 1.84, 35.89], [0.4, 4.04, 34.97], [2.6, 0.24, 34.85], [3.03, 2.14, 34.75], [3.07, 5.94, 34.75], [3.46, 4.04, 34.65], [0.28, 0.24, 34.53], [1.5, 5.64, 33.61], [1.47, 2.44, 33.6], [4.2, 6.24, 33.17], [4.16, 1.84, 33.17], [3.01, 4.04, 32.25], [0.73, 0.24, 32.12], [0.34, 2.14, 32.03], [0.37, 5.94, 32.03], [5.34, 4.04, 31.93], [3.05, 0.25, 31.8], [1.91, 5.63, 30.88], [1.88, 2.44, 30.89], [4.61, 6.25, 30.49], [4.58, 1.83, 30.47], [0.42, 4.06, 29.54], [2.59, 0.24, 29.4], [3.06, 2.16, 29.3], [3.09, 5.94, 29.3], [3.47, 4.03, 29.24], [0.28, 0.23, 29.16], [1.54, 5.6, 28.13], [1.48, 2.48, 28.17], [4.23, 6.21, 27.82], [4.14, 1.87, 27.76], [3.03, 4.03, 26.67], [0.67, 0.25, 26.82], [0.41, 2.12, 26.64], [0.41, 5.92, 26.61], [5.41, 4.05, 26.46], [3.02, 0.23, 26.45], [1.83, 5.92, 25.34], [1.9, 2.2, 25.45]], "relaxed_positions_A": [[4.18, 2.32, 6.57], [4.41, 5.78, 6.73], [3.05, 0.22, 7.63], [5.23, 0.1, 7.64], [5.24, 3.9, 7.47], [3.13, 5.96, 8.07], [3.12, 2.04, 8.03], [3.18, 4.07, 8.18], [4.57, 1.87, 9.11], [1.67, 6.19, 9.09], [4.43, 6.3, 9.3], [1.84, 2.04, 9.29], [0.49, 4.06, 10.3], [2.72, 3.9, 10.6], [2.72, 0.14, 10.6], [0.31, 2.13, 10.51], [0.37, 5.93, 10.51], [0.5, 0.27, 10.84], [1.93, 5.84, 11.72], [4.39, 2.37, 11.83], [1.7, 2.36, 11.92], [4.62, 5.86, 12.03], [3.15, 0.26, 13.0], [0.06, 0.04, 13.21], [0.1, 3.84, 13.21], [3.06, 5.91, 13.21], [3.02, 2.12, 13.21], [3.19, 4.06, 13.43], [4.58, 2.07, 14.4], [1.71, 6.17, 14.49], [4.41, 6.17, 14.62], [1.89, 2.07, 14.7], [0.5, 4.06, 15.68], [2.79, 3.84, 15.89], [2.76, 0.04, 15.89], [0.33, 2.12, 15.89], [0.37, 5.91, 15.89], [0.46, 0.26, 16.1], [1.92, 5.86, 17.08], [4.37, 2.37, 17.16], [1.68, 2.37, 17.29], [4.62, 5.86, 17.38], [3.15, 0.26, 18.35], [0.06, 0.04, 18.57], [0.1, 3.84, 18.57], [3.06, 5.91, 18.57], [3.02, 2.12, 18.57], [3.19, 4.06, 18.78], [4.6, 2.07, 19.75], [1.73, 6.17, 19.86], [4.42, 6.17, 19.96], [1.91, 2.06, 20.07], [0.51, 4.06, 21.02], [2.8, 3.84, 21.25], [2.75, 0.03, 21.27], [0.34, 2.13, 21.24], [0.37, 5.9, 21.24], [0.47, 0.27, 21.45], [1.91, 5.84, 22.47], [4.41, 2.37, 22.53], [1.7, 2.4, 22.65], [4.61, 5.85, 22.7], [3.1, 0.27, 23.71], [0.01, 0.11, 23.86], [0.08, 3.89, 23.92], [3.05, 5.9, 23.96], [3.0, 2.16, 23.96], [3.29, 4.05, 24.19], [4.55, 1.91, 25.09], [4.44, 6.28, 25.23], [4.01, 6.03, 43.86], [3.97, 2.07, 43.86], [2.97, 4.05, 43.11], [0.65, 0.25, 43.23], [0.07, 2.07, 42.93], [0.1, 6.01, 42.93], [0.31, 4.05, 43.03], [2.87, 0.25, 42.79], [2.0, 5.74, 41.84], [1.97, 2.36, 41.84], [4.7, 6.19, 41.3], [4.66, 1.89, 41.3], [0.36, 4.04, 40.45], [2.61, 0.25, 40.31], [2.93, 2.14, 40.25], [2.97, 5.93, 40.26], [3.42, 4.04, 40.16], [0.22, 0.24, 39.94], [1.48, 5.63, 39.09], [1.45, 2.46, 39.09], [4.18, 6.24, 38.65], [4.14, 1.85, 38.65], [2.99, 4.04, 37.72], [0.71, 0.24, 37.6], [0.32, 2.14, 37.5], [0.36, 5.94, 37.5], [5.32, 4.04, 37.41], [3.04, 0.25, 37.28], [1.92, 5.64, 36.36], [1.89, 2.44, 36.36], [4.62, 6.24, 35.92], [4.58, 1.85, 35.93], [0.38, 4.05, 35.0], [2.59, 0.25, 34.88], [3.01, 2.14, 34.78], [3.05, 5.94, 34.78], [3.44, 4.04, 34.68], [0.26, 0.24, 34.56], [1.48, 5.64, 33.64], [1.45, 2.44, 33.64], [4.18, 6.24, 33.2], [4.14, 1.85, 33.2], [2.99, 4.04, 32.28], [0.71, 0.24, 32.16], [0.32, 2.14, 32.06], [0.36, 5.94, 32.06], [5.32, 4.04, 31.96], [3.04, 0.25, 31.84], [1.89, 5.64, 30.9], [1.87, 2.44, 30.91], [4.6, 6.25, 30.51], [4.56, 1.83, 30.49], [0.4, 4.06, 29.58], [2.58, 0.25, 29.41], [3.05, 2.16, 29.33], [3.08, 5.93, 29.33], [3.46, 4.04, 29.27], [0.26, 0.23, 29.18], [1.53, 5.59, 28.15], [1.46, 2.5, 28.19], [4.22, 6.21, 27.83], [4.13, 1.88, 27.77], [3.0, 4.02, 26.7], [0.65, 0.25, 26.84], [0.38, 2.12, 26.66], [0.39, 5.92, 26.64], [5.38, 4.05, 26.46], [3.0, 0.23, 26.48], [1.79, 5.93, 25.34], [1.88, 2.19, 25.46]], "largest_force_eV_per_A": 0.048}, "notes_on_the_results": {"warnings": ["BiAlO₃'s bare levels, and so the dipole, are those of its partly filled plane, and may be far from a real surface's. So may the line-up, where the crystals hardly bond.", "The comparison with measurements had no search of the whole zone, and took every spin–orbit shift from r²SCAN, so it doesn't test how the edges of BiAlO₃ are found here.", "Another pair of endings ties with the first, in this ranking or in the potential's alone, so its values could have come first."], "why_null": "Values of bare_ionisation_energy_eV, bare_electron_affinity_eV, work_of_separation_J_per_m2, interface_dipole_eV and other_endings that aren't known to be sound are left out."}, "run_times": ["structure search with the learned potential PET-MAD and D3 (140 atoms): 938 s on 16 vCPUs (AMD EPYC).", "r²SCAN+rVV10 potentials and edges of a bulk crystal in our DFT code, 2 runs (10 to 20 atoms): 5 to 10 s each on 16 vCPUs (AMD EPYC).", "HSE06 band edges of a bulk crystal in our DFT code (10 atoms): 10 s on 16 vCPUs (AMD EPYC).", "HSE06 band edges of a bulk crystal in our DFT code (20 atoms): 12 s on 60 vCPUs (AMD EPYC).", "r²SCAN+rVV10 relaxation of a slab in our DFT code, 7 runs (70 to 140 atoms): 43 to 598 s each on 16 vCPUs (AMD EPYC, Intel Xeon).", "r²SCAN+rVV10 single point of a slab in our DFT code, 7 runs (70 to 140 atoms): 42 to 174 s each on 16 vCPUs (AMD EPYC, Intel Xeon).", "HSE06 band edges of BiAlO₃, at listed points and over the zone, in our DFT code (10 atoms): 27 s on 16 vCPUs (AMD EPYC).", "HSE06 band edges of BiAlO₃ over the zone, without and with spin–orbit coupling, each started from r²SCAN, in our DFT code (10 atoms): 549 s on 16 vCPUs (Intel Xeon).", "HSE06 band edges of CaTiO₃, at listed points and over the zone, in our DFT code (20 atoms): 14 s on 16 vCPUs (Intel Xeon)."]}